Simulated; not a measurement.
{"formula": "SrAl2(SeO3)4", "space_group": "P-1", "property": "effective masses", "method": {"name": "r²SCAN without spin–orbit coupling or phonons, as the bare bands' conductivity masses, averaged over each edge's carriers at 300 K", "program": "The DFT code and BoltzTraP2 26.3.1", "known_error": "We have no test on bands as narrow as its holes', whose masses depend strongly on the functional, and whose real carriers often hop as small polarons, while in our tests the electrons' masses of 12 semiconductors were 8% off HSE06's."}, "notes": ["A carrier's mass is the harmonic mean over directions.", "The distance to the next band is the least at one k-point, among the states within 0.1 eV of the edge.", "A density-of-states mass gives the effective density of states at 300 K, and can lie under the conductivity mass where a band isn't parabolic.", "Coordinates of k are in the reciprocal axes of the conventional cell.", "The remaining notes are on the crystal's structure and ground state.", "The gap in r²SCAN is typically 20 to 30% too narrow, by our tests."], "values": {"electron_mass_mₑ": 2.7, "electron_masses_by_direction_mₑ": {"at 11° from the normal to the bc plane": 1.5, "at 10° from [111]": 2.7, "at 32° from [01−1]": 18}, "electron_density_of_states_mass_mₑ": 5.2, "effective_density_of_conduction_states_at_300_K_per_cm3": 3e+20, "conduction_bottom_at": "near k = (0.22, −0.28, 0.24)", "distance_to_the_next_conduction_band_eV": 0.0, "hole_mass_mₑ": 8.5, "hole_masses_by_direction_mₑ": {"at 12° from the normal to the ac plane": 5.6, "at 16° from [111]": 8.5, "at 34° from a": 18}, "hole_density_of_states_mass_mₑ": 6.0, "effective_density_of_valence_states_at_300_K_per_cm3": 3.7e+20, "valence_top_at": "zone-boundary point k = (0, 0.5, 0)", "distance_to_the_next_valence_band_eV": 0.02}, "structure": {"cell": {"a": 5.09, "b": 6.76, "c": 14.757, "alpha": 86.27, "beta": 89.43, "gamma": 84.67}, "sites": [["Sr", "2i", 0.0736, 0.0087, 0.2511], ["Al", "1a", 0, 0, 0], ["Al", "1b", 0, 0, 0.5], ["Al", "2i", 0.4661, 0.4981, 0.2489], ["Se", "2i", 0.0304, 0.5566, 0.6219], ["Se", "2i", 0.0368, 0.4441, 0.8798], ["Se", "2i", 0.4627, 0.2024, 0.5828], ["Se", "2i", 0.4863, 0.2005, 0.0809], ["O", "2i", 0.0036, 0.2738, 0.9668], ["O", "2i", 0.0639, 0.7227, 0.5331], ["O", "2i", 0.134, 0.6468, 0.2068], ["O", "2i", 0.2037, 0.0622, 0.6003], ["O", "2i", 0.2044, 0.6474, 0.7076], ["O", "2i", 0.2139, 0.9281, 0.897], ["O", "2i", 0.2863, 0.3812, 0.3471], ["O", "2i", 0.2872, 0.9828, 0.4192], ["O", "2i", 0.293, 0.008, 0.078], ["O", "2i", 0.359, 0.3923, 0.8517], ["O", "2i", 0.4021, 0.2612, 0.1894], ["O", "2i", 0.4997, 0.7415, 0.3072]], "relaxed_in": "r²SCAN", "starting_structure": "a guess, made by putting other elements into another crystal's structure, and relaxing or resizing it with learned potentials"}, "ground_state": {"method": "r²SCAN", "program": "dft", "energy_above_hull_meV_per_atom": 0, "magnetic_order": "none"}, "run_times": {"this_property": ["r²SCAN single point with band energies, 6 runs (38 atoms, 24 k-points): from 12 s (bands at 1 k-point) to 62 s (bands at 320 k-points) on 16 vCPUs (AMD EPYC), summing to 4.5 min.", "BoltzTraP2, band interpolation and Boltzmann transport (38 atoms, 8 bands, 586 irreducible k-points): 6 s on 4 vCPUs (AMD EPYC).", "Together these used 73 vCPU-minutes."]}}